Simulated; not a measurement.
{"material": "Pnma GeS(100) on P4₂/mnm MnO₂(101)", "family": "junctions of semiconductors and insulators", "design": {"substrate": "MnO2", "film": "GeS", "fit": 1}, "method": "One abrupt interface between two stoichiometric slabs in vacuum, at 0 K, with the film strained to the substrate. Indices are on the axes of each space group's standard setting. Each crystal was relaxed beforehand in r²SCAN+rVV10 in VASP. The learned potential PET-MAD ranked its faces and endings, and with D3 chose the arrangement, and but for magnetic metals and some other magnets set the film's thinning and inner displacements and each slab's far face, which DFT holds as they are. r²SCAN+rVV10 in our DFT code (PAW, 480 eV, dipole correction) relaxed up to 6 Å on each side of the interface, and the same atoms of each slab alone, for up to three pairs of endings. The values are those of the pair with the highest work of separation less the cost of its two cuts, which is the potential's less what the bare slabs gain in DFT. Band edges are those of the unstrained bulk crystals in HSE06, plus any spin–orbit shift from r²SCAN in VASP, lined up by the atoms' potentials in each slab's middle, and followed to the interface along any field there.", "check_against_measurements": {"summary": "The valence offsets were compared with published measurements on 103 pairs, whatever face was measured, and the conduction offsets on 40, many of them derived from measured gaps. They were 0.91 and 0.93 eV off (root mean square). Half of the valence offsets were within 0.38 eV, but 19 missed by over 1 eV, and the worst by 3.9 eV. Sorted afterwards, those with a face that is said to be made neutral by a partly filled plane, or with a warning of a field, did no better than predicting no change, and those with a gap of over 6 eV were about 1.2 eV off. The work and the dipole are unchecked. About a fifth of the library was added after this comparison: most of its magnets, ordered alloys and semimetals, every crystal of over 24 atoms, and those with Pr, Nd or a noble gas.", "properties": {"valence offset": {"bar": "missed, with a mean error in a change of 0.92 eV, against a bar of 0.35 and 1.76 for predicting no change", "least_change_taken_as_resolved": "0.95 eV"}, "conduction offset": {"bar": "missed, with a mean error in a change of 0.70 eV, against a bar of 0.35 and 1.42 for predicting no change", "least_change_taken_as_resolved": "0.95 eV"}}}, "warnings": ["HSE06 can miss a magnet's gap by over 1 eV. It makes those of iron(III)'s and chromium(III)'s oxides too wide, and those of manganese(II)'s compounds too narrow.", "Nothing tests how far the two crystals would react in time, or whether this interface could be grown. Other faces, endings or oxygen contents can give very different values."], "caution": "Some of these results are doubtful; see the notes after them.", "substrate": {"formula": "MnO2", "space_group": "P4_2/mnm", "lattice_lengths_A": [4.381, 4.381, 2.862], "face": "(101)", "cells_in_the_ending": 1, "outer_planes_before_relaxing": "O₂, Mn₂ at 0.7 Å, O₂ at 1.5 Å, O₂ at 2.4 Å", "on_the_relaxed_bare_face": "each element's outermost atom lies at a depth of 0.0 Å for O and 0.8 Å for Mn", "space_group_note": "The group is that without the spins. The cell was relaxed in a magnetic order of lower symmetry.", "hse06_gap_eV": 1.77, "r2scan_rvv10_gap_without_spin_orbit_coupling_eV": 0.38, "spin_orbit_coupling_included": false, "bare_ionisation_energy_eV": 7.89, "bare_electron_affinity_eV": 6.12}, "film": {"formula": "GeS", "space_group": "Pnma", "lattice_lengths_A": [10.519, 3.602, 4.409], "face": "(100)", "cells_in_the_ending": 1, "outer_planes_before_relaxing": "GeS, GeS at 2.5 Å", "on_the_relaxed_bare_face": "each element's outermost atom lies at a depth of 0.0 Å for Ge and 0.3 Å for S", "note": "The lattice lengths are the unstrained crystal's, and the bare levels the strained film's.", "hse06_gap_eV": 1.69, "r2scan_rvv10_gap_without_spin_orbit_coupling_eV": 1.3, "spin_orbit_coupling_included": true, "bare_ionisation_energy_eV": 5.11, "bare_electron_affinity_eV": 3.43}, "fit": "3 cells of GeS(100) on 2 of MnO₂(101), with [001] along [010], in 45.8 Å² and 168 atoms; the film is strained by −0.7% and −3.1% in the plane and +1.0% along its normal", "values": {"valence_offset_eV": 1.41, "conduction_offset_eV": 1.32, "work_of_separation_J_per_m2": 1.02, "shortest_distance_across_A": 1.82, "interface_dipole_eV": -1.38, "alignment": "staggered (type II), with the lower conduction edge in MnO₂ and the higher valence edge in GeS"}, "standard_errors": {"valence_offset_eV": 0.2, "conduction_offset_eV": 0.2, "interface_dipole_eV": 0.2}, "definitions": {"valence_offset_eV": "The film's valence edge less the substrate's.", "conduction_offset_eV": "The film's conduction edge less the substrate's.", "work_of_separation_J_per_m2": "The energy to part the interface into two relaxed slabs, with the film still strained.", "shortest_distance_across_A": "The shortest distance between an atom of the substrate and one of the film.", "interface_dipole_eV": "How far joining raises the film's levels against the substrate's, from where a common vacuum level puts them.", "standard_errors": "Rough allowances for tied endings, a field in a slab, charge in r²SCAN's bands or a semimetal's gap on the k-mesh. They aren't statistical, and leave out the method's own error."}, "search": ["the learned potential PET-MAD, with D3's dispersion, relaxed 32 placings, and has a work of separation of 0.48 J/m² for this one", "MnO₂ ends, before relaxing and in one cell of its face, in O₂, Mn₂ at 0.7 Å, O₂ at 1.5 Å, O₂ at 2.4 Å", "GeS ends, before relaxing and in one cell of its face, in GeS, GeS at 2.5 Å", "the potential has no spin, and was given Ge in place of Mn"], "other_endings": [], "bonding": "shortest distance across 1.82 Å (Ge–O, the film's atom first); contacts within 1.17 times their covalent radii and 0.7 Å of both atoms' shortest: Ge–O 6.5 per nm² at 1.82–1.90 Å", "magnetism": ["bulk MnO₂ is antiferromagnetic, with 2.7 µB on Mn, which came lowest from 7 collinear starts in VASP's r²SCAN before it was relaxed, by 5 meV for each magnetic atom; longer and non-collinear orders weren't tried, and the real crystal's may differ", "in our DFT code's spheres, which differ from VASP's, its magnetic atoms nearest the interface have 2.3 to 3.1 µB on Mn, against 2.2 µB on Mn at the bare face; inside the slab they have 2.4 µB on Mn", "MnO₂'s cells are counted as magnetic ones, and its slab's moments needn't cancel", "with spins started as in the bulk, the joined cell has 0.5 µB, and its parts 0.0"], "moments_of_the_structures_atoms_bohr_magnetons": [-0.03, 0.03, 2.21, -2.21, -0.1, 0.1, -0.01, 0.01, 2.39, -2.39, -0.03, 0.03, -0.06, 0.06, 2.39, -2.39, -0.05, 0.05, -0.04, 0.04, 2.4, -2.4, -0.05, 0.05, -0.05, 0.05, 2.4, -2.4, -0.05, 0.05, -0.05, 0.05, 2.4, -2.4, -0.05, 0.05, -0.05, 0.05, 2.39, -2.4, -0.04, 0.05, -0.07, 0.05, 2.3, -2.33, -0.07, 0.04, -0.01, 0.06, 2.29, -3.1, 0.01, 0.04, -0.03, 0.03, 2.21, -2.21, -0.1, 0.1, -0.01, 0.01, 2.39, -2.39, -0.03, 0.03, -0.06, 0.06, 2.39, -2.39, -0.05, 0.05, -0.04, 0.04, 2.4, -2.4, -0.05, 0.05, -0.05, 0.05, 2.4, -2.4, -0.05, 0.05, -0.05, 0.05, 2.4, -2.4, -0.05, 0.05, -0.05, 0.05, 2.39, -2.39, -0.06, 0.05, -0.02, 0.03, 2.34, -2.35, -0.04, 0.1, -0.03, -0.01, 3.14, -2.38, -0.03, 0.03, -0.0, -0.0, -0.0, -0.0, -0.0, -0.0, -0.0, -0.0, -0.0, -0.0, 0.0, -0.0, 0.0, 0.0, 0.0, 0.0, 0.01, 0.01, 0.03, 0.0, -0.0, -0.0, -0.0, -0.0, 0.0, -0.0, -0.0, -0.0, -0.0, 0.0, 0.0, 0.0, 0.0, 0.0, 0.0, 0.0, -0.0, 0.02, 0.02, 0.0, -0.0, -0.0, -0.0, 0.0, 0.0, -0.0, -0.0, -0.0, -0.0, 0.0, 0.0, 0.0, 0.0, -0.0, 0.0, -0.0, 0.0, 0.09, 0.01, 0.04], "structure": {"cell_A": [[4.381, 0.0, 0.0], [0.0, 10.466, 0.0], [0.0, 0.0, 61.44]], "symbols": "O O Mn Mn O O O O Mn Mn O O O O Mn Mn O O O O Mn Mn O O O O Mn Mn O O O O Mn Mn O O O O Mn Mn O O O O Mn Mn O O O O Mn Mn O O O O Mn Mn O O O O Mn Mn O O O O Mn Mn O O O O Mn Mn O O O O Mn Mn O O O O Mn Mn O O O O Mn Mn O O O O Mn Mn O O O O Mn Mn O O Ge S S Ge Ge S S Ge Ge S S Ge Ge S S Ge Ge S S Ge Ge S S Ge Ge S S Ge Ge S S Ge Ge S S Ge Ge S S Ge Ge S S Ge Ge S S Ge Ge S S Ge Ge S S Ge Ge S S Ge", "substrate_atoms": 108, "positions_from_the_learned_potential_A": [[2.94, 0.72, 6.88], [3.63, 3.34, 6.88], [4.07, 1.87, 7.74], [2.5, 4.49, 7.74], [1.39, 3.19, 8.41], [0.8, 0.57, 8.41], [3.08, 4.58, 9.46], [3.49, 1.97, 9.46], [0.04, 0.49, 10.14], [2.15, 3.1, 10.14], [1.32, 1.61, 10.89], [0.87, 4.23, 10.89], [3.04, 3.03, 11.82], [3.53, 0.42, 11.82], [0.0, 4.16, 12.56], [2.19, 1.54, 12.56], [1.33, 0.04, 13.29], [0.86, 2.66, 13.29], [3.05, 1.48, 14.23], [3.52, 4.1, 14.23], [0.0, 2.6, 14.96], [2.19, 5.21, 14.96], [1.33, 3.71, 15.69], [0.86, 1.1, 15.69], [3.05, 5.15, 16.62], [3.52, 2.53, 16.62], [0.0, 1.03, 17.35], [2.19, 3.65, 17.35], [1.33, 2.15, 18.08], [0.86, 4.76, 18.08], [3.05, 3.58, 19.02], [3.52, 0.96, 19.02], [0.0, 4.7, 19.75], [2.19, 2.08, 19.75], [1.33, 0.58, 20.48], [0.86, 3.2, 20.48], [3.05, 2.02, 21.42], [3.52, 4.63, 21.42], [0.0, 3.13, 22.15], [2.19, 0.52, 22.15], [1.35, 4.26, 22.9], [0.85, 1.64, 22.9], [3.04, 0.46, 23.84], [3.52, 3.07, 23.84], [4.34, 1.57, 24.56], [2.23, 4.19, 24.56], [1.32, 2.7, 25.26], [0.87, 0.08, 25.26], [3.05, 4.1, 26.32], [3.53, 1.49, 26.32], [0.2, 10.43, 26.93], [1.99, 2.58, 26.93], [1.35, 1.14, 27.79], [0.87, 3.77, 27.8], [2.94, 5.96, 6.88], [3.63, 8.58, 6.88], [4.07, 7.11, 7.74], [2.5, 9.72, 7.74], [1.39, 8.42, 8.41], [0.8, 5.8, 8.41], [3.08, 9.82, 9.46], [3.49, 7.2, 9.46], [0.04, 5.72, 10.14], [2.15, 8.34, 10.14], [1.32, 6.85, 10.89], [0.87, 9.46, 10.89], [3.04, 8.27, 11.82], [3.53, 5.65, 11.82], [0.0, 9.39, 12.56], [2.19, 6.78, 12.56], [1.33, 5.28, 13.29], [0.86, 7.89, 13.29], [3.05, 6.71, 14.23], [3.52, 9.33, 14.23], [-0.0, 7.83, 14.96], [2.19, 10.45, 14.96], [1.33, 8.95, 15.69], [0.86, 6.33, 15.69], [3.05, 10.38, 16.62], [3.52, 7.76, 16.62], [0.0, 6.26, 17.35], [2.19, 8.88, 17.35], [1.33, 7.38, 18.08], [0.86, 10.0, 18.08], [3.05, 8.81, 19.02], [3.52, 6.2, 19.02], [-0.0, 9.93, 19.75], [2.19, 7.31, 19.75], [1.33, 5.81, 20.48], [0.86, 8.43, 20.48], [3.05, 7.25, 21.42], [3.52, 9.86, 21.42], [-0.0, 8.36, 22.15], [2.19, 5.75, 22.15], [1.34, 9.49, 22.9], [0.84, 6.88, 22.9], [3.05, 5.69, 23.84], [3.52, 8.31, 23.84], [4.34, 6.81, 24.56], [2.23, 9.43, 24.56], [1.31, 7.93, 25.25], [0.88, 5.32, 25.26], [3.03, 9.34, 26.31], [3.53, 6.72, 26.31], [0.21, 5.2, 26.93], [1.97, 7.82, 26.93], [1.34, 6.39, 27.8], [0.82, 8.99, 27.79], [2.3, 9.08, 54.56], [3.91, 7.34, 54.25], [1.74, 9.09, 52.2], [0.12, 7.34, 51.89], [3.52, 9.08, 49.14], [1.91, 7.34, 48.85], [4.1, 9.08, 46.76], [1.33, 7.33, 46.47], [2.41, 9.11, 43.83], [4.02, 7.37, 43.53], [1.83, 9.11, 41.44], [0.22, 7.37, 41.15], [3.52, 9.08, 38.52], [1.91, 7.34, 38.23], [4.1, 9.08, 36.13], [1.33, 7.33, 35.84], [2.39, 9.09, 33.08], [4.0, 7.35, 32.83], [1.85, 9.08, 30.74], [0.22, 7.33, 30.4], [2.3, 2.11, 54.56], [3.91, 0.36, 54.25], [1.74, 2.11, 52.2], [0.12, 0.37, 51.89], [3.52, 2.1, 49.14], [1.91, 0.36, 48.85], [4.1, 2.1, 46.76], [1.33, 0.36, 46.47], [2.41, 2.14, 43.83], [4.02, 0.39, 43.53], [1.83, 2.14, 41.44], [0.22, 0.4, 41.15], [3.52, 2.1, 38.52], [1.91, 0.36, 38.23], [4.1, 2.1, 36.13], [1.33, 0.36, 35.84], [2.39, 2.11, 33.11], [4.01, 0.36, 32.8], [1.83, 2.12, 30.76], [0.24, 0.36, 30.4], [2.3, 5.59, 54.56], [3.91, 3.85, 54.25], [1.74, 5.6, 52.2], [0.12, 3.86, 51.89], [3.52, 5.59, 49.14], [1.91, 3.85, 48.85], [4.1, 5.59, 46.76], [1.33, 3.85, 46.47], [2.41, 5.63, 43.83], [4.02, 3.88, 43.53], [1.83, 5.63, 41.44], [0.22, 3.88, 41.15], [3.52, 5.59, 38.52], [1.91, 3.85, 38.23], [4.1, 5.59, 36.13], [1.33, 3.85, 35.84], [2.39, 5.61, 33.12], [4.0, 3.85, 32.89], [1.83, 5.59, 30.79], [0.19, 3.86, 30.45]], "relaxed_positions_A": [[2.94, 0.72, 6.88], [3.63, 3.34, 6.88], [4.07, 1.87, 7.74], [2.5, 4.49, 7.74], [1.39, 3.19, 8.41], [0.8, 0.57, 8.41], [3.08, 4.58, 9.46], [3.49, 1.97, 9.46], [0.04, 0.49, 10.14], [2.15, 3.1, 10.14], [1.32, 1.61, 10.89], [0.87, 4.23, 10.89], [3.04, 3.03, 11.82], [3.53, 0.42, 11.82], [0.0, 4.16, 12.56], [2.19, 1.54, 12.56], [1.33, 0.04, 13.29], [0.86, 2.66, 13.29], [3.05, 1.48, 14.23], [3.52, 4.1, 14.23], [0.0, 2.6, 14.96], [2.19, 5.21, 14.96], [1.33, 3.71, 15.69], [0.86, 1.1, 15.69], [3.05, 5.15, 16.62], [3.52, 2.53, 16.62], [0.0, 1.03, 17.35], [2.19, 3.65, 17.35], [1.33, 2.15, 18.08], [0.86, 4.76, 18.08], [3.05, 3.58, 19.02], [3.52, 0.96, 19.02], [0.0, 4.7, 19.75], [2.19, 2.08, 19.75], [1.33, 0.58, 20.48], [0.86, 3.2, 20.48], [3.05, 2.02, 21.42], [3.52, 4.63, 21.42], [0.0, 3.13, 22.15], [2.19, 0.52, 22.15], [1.34, 4.25, 22.89], [0.85, 1.63, 22.87], [3.05, 0.45, 23.81], [3.5, 3.07, 23.81], [4.38, 1.63, 24.54], [2.16, 4.19, 24.57], [1.26, 2.72, 25.24], [0.89, 0.08, 25.2], [3.01, 4.09, 26.33], [3.56, 1.47, 26.25], [0.09, 10.38, 26.77], [2.17, 2.53, 26.99], [1.34, 0.96, 27.72], [0.9, 3.69, 28.02], [2.94, 5.96, 6.88], [3.63, 8.58, 6.88], [4.07, 7.11, 7.74], [2.5, 9.72, 7.74], [1.39, 8.42, 8.41], [0.8, 5.8, 8.41], [3.08, 9.82, 9.46], [3.49, 7.2, 9.46], [0.04, 5.72, 10.14], [2.15, 8.34, 10.14], [1.32, 6.85, 10.89], [0.87, 9.46, 10.89], [3.04, 8.27, 11.82], [3.53, 5.65, 11.82], [0.0, 9.39, 12.56], [2.19, 6.78, 12.56], [1.33, 5.28, 13.29], [0.86, 7.89, 13.29], [3.05, 6.71, 14.23], [3.52, 9.33, 14.23], [0.0, 7.83, 14.96], [2.19, 10.45, 14.96], [1.33, 8.95, 15.69], [0.86, 6.33, 15.69], [3.05, 10.38, 16.62], [3.52, 7.76, 16.62], [0.0, 6.26, 17.35], [2.19, 8.88, 17.35], [1.33, 7.38, 18.08], [0.86, 10.0, 18.08], [3.05, 8.81, 19.02], [3.52, 6.2, 19.02], [0.0, 9.93, 19.75], [2.19, 7.31, 19.75], [1.33, 5.81, 20.48], [0.86, 8.43, 20.48], [3.05, 7.25, 21.42], [3.52, 9.86, 21.42], [0.0, 8.36, 22.15], [2.19, 5.75, 22.15], [1.35, 9.47, 22.86], [0.85, 6.86, 22.88], [3.05, 5.68, 23.81], [3.53, 8.29, 23.81], [4.37, 6.75, 24.54], [2.23, 9.42, 24.48], [1.33, 7.92, 25.22], [0.89, 5.32, 25.24], [3.03, 9.35, 26.19], [3.51, 6.72, 26.26], [-0.01, 5.19, 27.02], [2.11, 7.86, 26.83], [1.31, 6.45, 27.78], [0.83, 8.96, 27.6], [2.68, 8.81, 54.01], [4.29, 7.07, 53.7], [2.11, 8.81, 51.65], [0.5, 7.07, 51.35], [3.9, 8.8, 48.6], [2.29, 7.06, 48.3], [4.48, 8.81, 46.21], [1.71, 7.06, 45.92], [2.79, 8.84, 43.28], [4.4, 7.09, 42.99], [2.21, 8.84, 40.9], [0.6, 7.1, 40.6], [3.9, 8.8, 37.97], [2.29, 7.06, 37.68], [4.48, 8.81, 35.58], [1.71, 7.06, 35.29], [3.1, 8.8, 32.19], [4.64, 7.08, 32.49], [2.88, 8.72, 29.68], [1.08, 7.04, 29.57], [2.68, 1.83, 54.01], [4.29, 0.09, 53.7], [2.11, 1.84, 51.65], [0.5, 0.09, 51.35], [3.9, 1.83, 48.6], [2.29, 0.08, 48.3], [4.48, 1.83, 46.21], [1.71, 0.08, 45.92], [2.79, 1.86, 43.28], [4.4, 0.12, 42.99], [2.21, 1.86, 40.9], [0.6, 0.12, 40.6], [3.9, 1.83, 37.97], [2.29, 0.08, 37.68], [4.48, 1.83, 35.58], [1.71, 0.08, 35.29], [3.1, 1.8, 32.47], [4.64, 0.07, 32.34], [2.75, 1.91, 30.0], [1.23, 0.09, 29.39], [2.68, 5.32, 54.01], [4.29, 3.58, 53.7], [2.11, 5.32, 51.65], [0.5, 3.58, 51.35], [3.9, 5.31, 48.6], [2.29, 3.57, 48.3], [4.48, 5.32, 46.21], [1.71, 3.57, 45.92], [2.79, 5.35, 43.28], [4.4, 3.61, 42.99], [2.21, 5.35, 40.9], [0.6, 3.61, 40.6], [3.9, 5.31, 37.97], [2.29, 3.57, 37.68], [4.48, 5.32, 35.58], [1.71, 3.57, 35.29], [3.08, 5.35, 32.52], [4.68, 3.59, 32.35], [2.79, 5.32, 30.08], [1.19, 3.65, 29.81]], "largest_force_eV_per_A": 0.293}, "notes_on_the_results": {"warnings": ["In r²SCAN's narrower gaps the two crystals' bands overlap, so charge that passes between them may make the offsets too small.", "Relaxation hadn't settled in the joined cell (0.29 eV/Å)."]}, "run_times": ["structure search with the learned potential PET-MAD and D3 (168 atoms): 437 s on 16 vCPUs (AMD EPYC).", "r²SCAN+rVV10 potentials and edges of a bulk crystal in our DFT code, 2 runs (6 to 8 atoms): 6 to 7 s each on 16 vCPUs (AMD EPYC, Intel Xeon).", "HSE06 band edges of a bulk crystal in our DFT code, 2 runs (6 to 8 atoms): 6 to 12 s each on 16 vCPUs (AMD EPYC).", "r²SCAN+rVV10 relaxation of a slab in our DFT code, 5 runs (60 to 168 atoms): 66 to 3,706 s each on 16 vCPUs (AMD EPYC, Intel Xeon).", "r²SCAN+rVV10 single point of a slab in our DFT code (168 atoms): 328 s on 60 vCPUs (AMD EPYC).", "r²SCAN+rVV10 single point of a slab in our DFT code, 2 runs (60 to 108 atoms): 28 to 132 s each on 16 vCPUs (AMD EPYC)."]}